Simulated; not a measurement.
{"subject": "Segregation of F to the Σ7 (21-30)[0001] symmetric tilt boundary of Ru (hcp)", "series": ["Guests at the Σ7 (21-30)[0001] symmetric tilt boundary of Ru (hcp), in which the guest changes", "F at the grain boundaries of Ru (hcp), in which the boundary changes", "F at the Σ7 (21-30)[0001] symmetric tilt boundary of hcp metals, in which the host changes"], "method": "Plane-wave PAW r²SCAN, at a cutoff of 570 eV, with no spin–orbit coupling, zero-point energy or entropy. The periodic cell has 108 sites and one guest for every 0.61 nm² of the boundary, 8.3 Å from its images. Its size is fixed, and its second boundary, whose atoms are held, is 12.2 Å away. The learned potential PET-MAD proposed forms at the boundary from 80 starts. r²SCAN relaxed 7 of those forms, mostly the likeliest to be lowest. The perfect crystal, in a cell of 96 sites, was searched likewise. The starts had the guest both on sites and in holes, and an atom that it replaces goes to the perfect crystal. A guest beside a vacancy wasn't tried, and a large one may lie lower there. Relaxations ran to 0.015 eV/Å, looser than the program's default, on 6 k-points with a Gaussian smearing of 0.25 eV. Each energy is a single point on 39 k-points, at a smearing of 0.15 eV, with a search for lower electronic states, extrapolated to no smearing. In those the program solves a few k-points and interpolates to the rest, which isn't its default, and the search's trials take a coarser mesh. The other cells' meshes are about as dense. The other methods are such single points on r²SCAN's lowest structures, scaled to their own volume of Ru: PBEsol (510 eV, lengths × 0.9954) and RPBE (510 eV, lengths × 1.0116). Neighbours are an element's atoms up to 1.25 times as far as its nearest. A segregation energy is a form's energy less that of the guest's lowest form in the perfect crystal, so a negative one means that the boundary binds it. Whether the guest would dissolve or precipitate isn't tested.", "known_errors": "In our tests on 14 cases in metals, twice the area moved the lowest segregation energy by 0.04 eV on average (6% of the mean size, and at most 0.20 eV), and the change in the work of separation by 0.05 eV on average (5% of the mean size, and at most 0.39 eV). Harder searches on other potentials found a form over 0.05 eV lower, in the bulk or at the boundary, in none of 40 random cases, and on the faces in 1 of 40.", "lab_check": "This sort missed its lab check, of segregation energies in metals. Differences between guests' enthalpies in one metal were off by 0.43 eV, or 139% of their measured size. The median of three of our higher-energy boundaries stood for a polycrystal. Ours is the lowest site's energy at 0 K, while a measurement is made hot, and averages over many sites.", "clean_boundary": {"method": "r²SCAN", "crystal": "hcp", "sigma": 7, "disorientation_deg": 21.79, "energy_J_m2": 1.841, "excess_volume_A": 0.29, "work_of_separation_J_m2": 5.22, "roomiest_hole_radius_A": 2.02, "roomiest_hole_radius_in_the_bulk_A": 1.89, "repeat_in_coincidence_cells": 1, "found_by": "A search of 1,330 trials on interatomic potentials, ranked by the learned PET-MAD, varied the grains' slide, the boundary's number of atoms and its repeat, at the crystal's composition. r²SCAN relaxed the lowest candidates, and this is the lowest of those that ended soundly, or the simplest that ties with it."}, "in_the_perfect_crystal": [{"form": "in place of Ru", "r²SCAN": {"site_without_the_guest": {"neighbours": "12 Ru at a mean 2.67 Å", "Voronoi_volume_A3": 13.5}, "guest_off_that_site_A": 0.73, "guest_to_neighbours_A": {"Ru": [2.14, 2.15, 2.15]}, "guest_Voronoi_volume_A3": 13.5, "largest_move_of_the_host_A": 0.06, "guest_Bader_charge_e": -0.68, "guest_Hirshfeld_moment_muB": 0.0}, "PBEsol": {"guest_Hirshfeld_moment_muB": 0.0}, "RPBE": {"guest_Hirshfeld_moment_muB": 0.0}}, {"form": "interstitial", "r²SCAN": {"nearest_site_of_the_clean_cell_A": 1.68, "guest_to_neighbours_A": {"Ru": [1.99, 1.99, 1.99, 2.32, 2.32, 2.32]}, "guest_Voronoi_volume_A3": 9.9, "largest_move_of_the_host_A": 0.3, "guest_Bader_charge_e": -0.73, "guest_Hirshfeld_moment_muB": 0.0, "above_the_lowest_eV": 1.62}}], "at_the_boundary": [{"form": "in place of Ru, 0.6 Å from the plane", "such_places_per_nm2": 3.28, "r²SCAN": {"site_without_the_guest": {"neighbours": "9 Ru at a mean 2.61 Å", "Voronoi_volume_A3": 14.0}, "guest_off_that_site_A": 0.37, "guest_to_neighbours_A": {"Ru": [2.06, 2.18, 2.45]}, "guest_Voronoi_volume_A3": 13.8, "largest_move_of_the_host_A": 0.23, "guest_Bader_charge_e": -0.72, "guest_Hirshfeld_moment_muB": 0.0, "segregation_energy_eV": -2.15}, "PBEsol": {"guest_Hirshfeld_moment_muB": 0.0}, "RPBE": {"guest_Hirshfeld_moment_muB": 0.0}}, {"form": "in place of Ru, 1.5 Å from the plane (the tightest site)", "such_places_per_nm2": 3.28, "r²SCAN": {"site_without_the_guest": {"neighbours": "11 Ru at a mean 2.64 Å", "Voronoi_volume_A3": 13.3}, "guest_off_that_site_A": 1.03, "guest_to_neighbours_A": {"Ru": [2.08, 2.14, 2.3, 2.58]}, "guest_Voronoi_volume_A3": 14.3, "largest_move_of_the_host_A": 0.9, "guest_Bader_charge_e": -0.72, "guest_Hirshfeld_moment_muB": 0.0, "segregation_energy_eV": -2.05}}, {"form": "interstitial, 0.4 Å from the plane", "such_places_per_nm2": 6.56, "r²SCAN": {"nearest_site_of_the_clean_cell_A": 1.5, "guest_to_neighbours_A": {"Ru": [2.01, 2.12, 2.16, 2.47]}, "guest_Voronoi_volume_A3": 12.9, "largest_move_of_the_host_A": 0.5, "guest_Bader_charge_e": -0.72, "guest_Hirshfeld_moment_muB": 0.0, "segregation_energy_eV": -2.02}}, {"form": "interstitial, 1.6 Å from the plane", "such_places_per_nm2": 6.56, "r²SCAN": {"nearest_site_of_the_clean_cell_A": 0.98, "guest_to_neighbours_A": {"Ru": [2.0, 2.03, 2.14]}, "guest_Voronoi_volume_A3": 12.7, "largest_move_of_the_host_A": 1.19, "guest_Bader_charge_e": -0.7, "guest_Hirshfeld_moment_muB": 0.0, "segregation_energy_eV": -2.0}}, {"form": "near a site of Ru, whose atom it has pushed into a hole, 1.6 Å from the plane", "such_places_per_nm2": 3.28, "r²SCAN": {"site_without_the_guest": {"neighbours": "13 Ru at a mean 2.87 Å", "Voronoi_volume_A3": 16.5}, "guest_off_that_site_A": 0.85, "guest_to_neighbours_A": {"Ru": [2.01, 2.12, 2.18, 2.46]}, "guest_Voronoi_volume_A3": 13.0, "largest_move_of_the_host_but_for_the_pushed_atom_A": 0.18, "guest_Bader_charge_e": -0.72, "guest_Hirshfeld_moment_muB": 0.0, "segregation_energy_eV": -1.97}}, {"form": "in place of Ru, 0.9 Å from the plane (the roomiest site)", "such_places_per_nm2": 3.28, "r²SCAN": {"site_without_the_guest": {"neighbours": "13 Ru at a mean 2.87 Å", "Voronoi_volume_A3": 16.5}, "guest_off_that_site_A": 0.89, "guest_to_neighbours_A": {"Ru": [2.13, 2.29, 2.47, 2.63]}, "guest_Voronoi_volume_A3": 16.4, "largest_move_of_the_host_A": 0.15, "guest_Bader_charge_e": -0.7, "guest_Hirshfeld_moment_muB": 0.0, "segregation_energy_eV": -1.58}}], "lowest_form": {"segregation_energy_eV": {"r²SCAN": -2.15, "PBEsol": -2.23, "RPBE": -2.01}, "agreement": "The methods agree on the sign. In r²SCAN, PBEsol and RPBE the boundary binds the guest. They span 0.22 eV, or 10% of the largest."}, "cohesion": {"method": "The cell is parted at the weakest cut that was found for the clean boundary (others may be as weak) by 13 Å of vacuum, with a dipole correction, and relaxed. The change in the work of separation is the guest's energy on the faces less that in its lowest form at the boundary (Rice and Wang's measure), so a positive one strengthens it and a negative one embrittles it. This is ideal brittle parting, with no plasticity, and it matters only as far as the guest gathers there. r²SCAN relaxed 3 of the potential's forms on the faces.", "lab_check": "This sort passed its lab check, of the sign of a guest's effect on cohesion in metals. Most of those measurements are loose, and the size of the change is unchecked.", "doubts": ["Some of these results are doubtful; see the notes after them."], "with_the_guest_in_its_lowest_form_on_or_just_under_either_face": {"form": "1.5 Å beyond the outermost plane of a face, with one Ru site left empty on the other face", "r²SCAN": {"site_without_the_guest": {"neighbours": "5 Ru at a mean 2.57 Å"}, "guest_to_neighbours_A": {"Ru": [2.09, 2.12]}, "largest_move_of_the_host_A": 0.15, "guest_Bader_charge_e": -0.68, "guest_Hirshfeld_moment_muB": 0.07, "change_in_work_function_eV": 0.51, "segregation_energy_eV": -5.8}, "PBEsol": {"guest_Hirshfeld_moment_muB": 0.02}, "RPBE": {"guest_Hirshfeld_moment_muB": 0.04}, "change_in_work_of_separation_eV_per_guest": {"r²SCAN": -3.66, "PBEsol": -3.74, "RPBE": -3.65}, "at_this_coverage": {"r²SCAN": {"J_m2": -0.96, "percent_of_the_clean_work": -18.4}}, "agreement": "The methods agree on the sign. In r²SCAN, PBEsol and RPBE it lowers the work of separation of the boundary. They span 0.09 eV, or 2% of the largest."}, "with_the_guest_left_where_that_cut_finds_it": "the same form", "notes_on_the_results": {"doubts": ["In r²SCAN, PBEsol and RPBE, on the faces, the cell without the guest is magnetic, which may be an artefact."]}}, "structure": {"about": "The lowest form at the boundary, relaxed in r²SCAN, in Å, from the guest outwards. The boundary is normal to z.", "cell": [[4.262, 7.154, 0.0], [-4.262, 7.154, 0.0], [0.0, 0.0, 24.483]], "atoms": "F 0.00 0.00 0.00; Ru 0.00 2.04 -0.31; Ru 0.00 -0.37 2.15; Ru 0.00 -0.10 -2.45; Ru 2.17 -1.11 -1.34; Ru -2.17 -1.11 -1.34; Ru -2.20 -1.39 1.13; Ru 2.20 -1.39 1.13; Ru 2.19 1.23 1.59; Ru -2.19 1.23 1.59; Ru 0.00 -2.68 -1.48; Ru 0.00 -2.96 1.19; Ru 2.11 1.44 -2.02; Ru -2.12 1.44 -2.02; Ru 0.00 2.16 2.88; Ru 0.00 2.48 -3.21; Ru 2.13 3.46 -0.19; Ru -2.13 3.47 -0.19; Ru 2.13 -0.90 3.68; Ru -2.13 -0.90 3.68; Ru 0.00 4.21 1.20; Ru -2.14 -0.59 -3.95; Ru 2.14 -0.59 -3.95; Ru 0.00 -2.43 3.86; Ru 0.00 -2.11 -4.16; Ru 0.00 4.48 -1.46; Ru 0.00 0.11 4.76; Ru 2.14 -3.15 -2.96; Ru -2.14 -3.15 -2.96; Ru -2.13 -3.48 2.67; Ru 2.13 -3.48 2.67; Ru 0.00 0.43 -5.05; Ru 0.00 -5.13 -0.39; Ru 2.13 1.63 4.39; Ru -2.13 1.63 4.39; Ru 2.14 1.96 -4.69; Ru -2.14 1.96 -4.69; Ru 0.00 -4.65 -3.19; Ru 0.00 -4.96 2.92; Ru 0.00 4.71 3.89; Ru 0.00 2.63 5.60; Ru 2.13 -2.97 5.35; Ru -2.13 -2.97 5.35; Ru 0.00 5.04 -4.17; Ru 2.13 -2.64 -5.64; Ru -2.13 -2.64 -5.64; Ru 0.00 2.97 -5.88; Ru 2.12 -0.40 6.30; Ru -2.12 -0.40 6.30; Ru 0.00 6.80 -0.04; Ru 0.00 -1.94 6.56; Ru 2.12 -0.06 -6.58; Ru -2.12 -0.06 -6.58; Ru 0.00 -1.60 -6.85; Ru 0.00 -4.51 5.61; Ru 0.00 6.81 2.36; Ru 0.00 -4.17 -5.88; Ru 0.00 0.60 7.49; Ru 0.00 7.10 -2.54; Ru 2.13 2.12 7.09; Ru -2.13 2.12 7.09; Ru 0.00 0.96 -7.79; Ru -2.13 2.47 -7.34; Ru 2.13 2.47 -7.34; Ru 0.00 5.21 6.57; Ru 0.00 -6.71 -5.12; Ru 0.00 -7.05 4.86; Ru 2.13 -2.48 8.02; Ru -2.13 -2.48 8.02; Ru 0.00 5.55 -6.85; Ru 0.00 3.14 8.25; Ru 2.13 -2.10 -8.33; Ru -2.13 -2.10 -8.33; Ru 0.00 -4.00 8.25; Ru 0.00 3.50 -8.50; Ru 2.13 0.06 8.98; Ru -2.13 0.06 8.98; Ru 0.00 -3.65 -8.50; Ru 0.00 -1.47 9.26; Ru 2.13 0.42 -9.29; Ru -2.13 0.42 -9.29; Ru 0.00 -1.07 -9.56; Ru 0.00 -6.20 -7.79; Ru 0.00 -6.56 7.50; Ru 0.00 1.10 10.13; Ru 2.13 2.62 9.69; Ru -2.13 2.63 9.69; Ru 2.13 2.97 -9.87; Ru -2.13 2.97 -9.87; Ru 0.00 1.42 -10.66; Ru 0.00 5.69 9.26; Ru 2.13 -1.96 10.75; Ru -2.13 -1.96 10.75; Ru 0.00 6.09 -9.56; Ru 2.13 -1.56 -11.05; Ru -2.13 -1.56 -11.05; Ru 0.00 -3.54 10.87; Ru 0.00 3.61 10.87; Ru 0.00 -3.16 -11.09; Ru 0.00 4.00 -11.09; Ru 0.00 -6.06 10.14; Ru 2.13 0.58 11.78; Ru -2.13 0.58 11.78; Ru 0.00 -0.88 12.03; Ru 0.00 -5.74 -10.66; Ru 2.13 2.94 12.23; Ru -2.13 2.94 12.23; Ru 0.00 6.27 12.03"}, "run_times": ["relaxations with the learned potential PET-MAD, which propose the guest's sites, 3 runs (96 to 108 atoms): 73 to 598 s each on 16 vCPUs (AMD EPYC).", "r²SCAN relaxation, 18 runs (96 to 109 atoms): 98 to 1,221 s each on 8 vCPUs (AMD EPYC).", "r²SCAN single point, with a search for lower electronic states, in the DFT code, 13 runs (96 to 109 atoms): 32 to 175 s each on one H200.", "PBEsol stresses of the perfect crystal, for its lattice, in the DFT code (2 atoms): 13 s on 16 vCPUs (AMD EPYC).", "PBEsol single point, with a search for lower electronic states, in the DFT code, 2 runs (96 atoms): 569 to 677 s each on 8 vCPUs (AMD EPYC).", "RPBE stresses of the perfect crystal, for its lattice, in the DFT code (2 atoms): 13 s on 16 vCPUs (AMD EPYC).", "RPBE single point, with a search for lower electronic states, in the DFT code, 2 runs (96 atoms): 547 to 587 s each on 8 vCPUs (AMD EPYC).", "PBEsol single point, with a search for lower electronic states, in the DFT code, 4 runs (108 atoms): 21 to 69 s each on one H200.", "RPBE single point, with a search for lower electronic states, in the DFT code, 4 runs (108 atoms): 22 to 72 s each on one H200.", "r²SCAN relaxation, 4 runs (108 atoms): 27 to 41 s each on one H200.", "r²SCAN relaxation (109 atoms): 30 s on one H100."]}